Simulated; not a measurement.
{"material": "amorphous Sb₁₆S₆₆.₄Se₁₇.₆", "family": "chalcogenide glasses", "design": {"Ge": 0, "As": 0, "Sb": 16, "Si": 0, "Ga": 0, "chalcogens": {"S": 79, "Se": 21}}, "nominal_atomic_percent": {"Sb": 16, "S": 66.36, "Se": 17.64}, "method": "One small cell of this glass. Two learned potentials were used, both NEPs fitted to r²SCAN-D3. The second is the first, fitted further with 1,739 structures of Sb with S, Se or Te. The second quenched this cell from the melt, at the density of its own larger glasses. The first's quench, which is also among the runs, only gave the glass's own record its density. r²SCAN-D3 in the DFT code relaxed the atoms without spin, with the volume held, and HSE06 was run on the result. A gap lies between a cell's highest filled and lowest empty levels at Γ. The gap without tail states leaves about four orbitals per hundred atoms out of each band. The formation energy is from the elements' crystals, with no correction. The quench is many orders of magnitude faster than any real melt's, and the glass has no hydrogen or pores, so a deposited film may be denser or lighter. This composition may crystallise or unmix when it is really melted. The potentials' structures are approximate, which can leave the gaps a little too narrow, and the second's haven't been compared with measurements. No glass with Sb and without Ge was compared with measurements.", "check_against_measurements": "None of these values has been checked against measurements.", "atoms_in_the_cell": {"S": 52, "Sb": 12, "Se": 14}, "shows_crystalline_order": false, "formation_energy_ev_per_atom": -0.014, "r2scan_gap_ev": null, "r2scan_gap_without_tail_states_ev": 2.042, "hse06_gap_ev": null, "hse06_gap_without_tail_states_ev": 2.67, "relaxation": {"converged": true, "largest_force_left_ev_per_angstrom": 0.029}, "structure_from_the_learned_potential": {"cubic_cell_side_angstrom": 13.119, "positions_angstrom": {"S": [[10.107, 2.887, 8.81], [9.451, 4.167, 10.249], [6.717, 8.834, 11.22], [1.617, 4.951, 4.178], [11.419, 9.133, 9.528], [12.802, 5.523, 9.086], [0.973, 6.621, 7.939], [1.212, 2.917, 7.755], [12.45, 11.428, 4.084], [10.514, 12.368, 0.923], [4.147, 11.207, 5.173], [2.681, 10.191, 12.656], [12.898, 8.667, 10.862], [2.514, 7.942, 5.175], [5.641, 3.91, 6.49], [3.085, 4.077, 0.216], [5.883, 7.677, 1.322], [7.083, 4.479, 7.86], [11.225, 5.159, 3.355], [9.627, 7.137, 5.341], [5.067, 8.474, 7.733], [11.726, 11.147, 9.104], [7.166, 10.969, 7.412], [3.269, 3.846, 3.546], [2.981, 12.758, 8.99], [6.439, 11.796, 9.26], [12.001, 1.072, 11.33], [2.073, 6.839, 3.514], [0.073, 5.603, 0.489], [8.418, 1.324, 6.245], [7.767, 1.616, 2.421], [9.614, 7.027, 11.733], [2.728, 7.094, 11.219], [6.379, 0.626, 8.917], [7.057, 8.971, 7.684], [10.194, 6.279, 7.054], [4.989, 12.92, 2.144], [3.952, 11.725, 12.149], [11.268, 7.064, 4.068], [12.92, 9.462, 1.13], [9.439, 2.604, 3.071], [11.862, 2.469, 5.479], [7.581, 11.38, 3.938], [0.654, 3.774, 9.513], [7.541, 6.962, 2.293], [0.868, 13.016, 1.049], [5.165, 9.272, 2.386], [9.651, 8.742, 12.81], [8.418, 0.946, 11.864], [4.112, 5.221, 6.789], [7.926, 4.323, 0.112], [3.426, 2.265, 4.83]], "Sb": [[6.252, 3.47, 1.669], [4.888, 7.257, 5.56], [5.777, 13.009, 4.504], [1.758, 10.859, 1.816], [1.774, 8.48, 9.416], [9.152, 3.772, 6.656], [7.382, 3.062, 11.188], [10.176, 0.821, 4.659], [10.402, 1.729, 13.047], [12.486, 12.046, 12.443], [10.995, 10.247, 2.41], [6.692, 11.205, 1.668]], "Se": [[4.125, 5.695, 10.244], [2.345, 12.292, 5.801], [2.69, 0.135, 11.124], [12.333, 10.05, 5.812], [1.954, 0.742, 4.093], [0.924, 3.539, 0.386], [12.722, 1.469, 7.247], [6.922, 5.25, 3.544], [11.104, 5.303, 1.097], [10.78, 11.265, 7.118], [4.313, 1.222, 8.217], [3.664, 3.609, 11.26], [8.446, 10.169, 11.573], [7.686, 7.013, 10.529]]}}, "structure_relaxed_by_dft": {"cubic_cell_side_angstrom": 13.119, "positions_angstrom": {"S": [[10.087, 3.141, 8.663], [9.708, 4.197, 10.382], [6.703, 8.619, 11.366], [1.445, 5.644, 4.391], [12.092, 9.923, 9.666], [12.567, 5.667, 8.471], [0.474, 7.091, 7.417], [0.936, 2.98, 7.073], [12.446, 11.907, 3.969], [10.904, 11.841, 0.324], [4.162, 11.747, 5.863], [2.908, 9.959, 12.884], [0.957, 10.346, 9.229], [3.087, 8.429, 5.571], [5.344, 3.935, 6.797], [2.676, 3.378, 13.009], [5.798, 7.351, 1.471], [6.697, 4.173, 8.356], [11.247, 4.784, 3.403], [9.525, 7.01, 5.172], [5.716, 8.355, 7.978], [11.014, 11.088, 8.387], [7.29, 11.214, 7.453], [2.501, 4.384, 3.114], [2.985, 12.95, 9.186], [6.418, 11.693, 9.36], [12.57, 0.718, 11.242], [2.194, 7.511, 3.96], [0.225, 5.725, 0.677], [7.408, 1.19, 6.149], [7.512, 1.043, 2.294], [9.749, 7.183, 11.717], [1.382, 7.095, 10.969], [6.32, 0.533, 9.615], [7.577, 9.26, 7.845], [9.353, 6.503, 7.159], [4.643, 12.396, 1.95], [4.169, 11.231, 11.942], [11.424, 6.491, 4.54], [0.156, 9.413, 1.276], [9.376, 1.523, 3.017], [11.033, 2.209, 5.726], [7.212, 11.369, 4.206], [0.719, 4.082, 8.797], [7.402, 6.509, 2.398], [1.252, 12.903, 1.123], [5.082, 8.862, 2.679], [9.318, 8.664, 12.977], [8.915, 0.765, 11.576], [4.058, 5.512, 6.845], [8.38, 3.954, 0.406], [3.599, 2.971, 4.086]], "Sb": [[6.381, 3.132, 1.509], [5.322, 7.35, 5.77], [5.654, 0.154, 4.57], [2.401, 10.951, 2.062], [2.138, 8.174, 8.914], [8.696, 4.113, 6.859], [7.802, 2.934, 11.378], [9.461, 0.291, 5.211], [10.892, 1.212, 12.932], [0.18, 11.7, 12.369], [11.394, 10.332, 2.365], [6.458, 10.801, 1.909]], "Se": [[3.363, 6.682, 11.875], [2.363, 13.061, 5.959], [2.911, 13.017, 11.393], [12.704, 10.173, 5.335], [2.229, 1.111, 3.97], [0.555, 3.722, 12.736], [12.619, 1.318, 7.065], [6.7, 4.742, 3.556], [11.272, 5.537, 1.297], [10.717, 9.875, 6.553], [4.436, 1.371, 8.642], [3.745, 4.432, 11.345], [8.318, 10.115, 11.525], [7.729, 6.848, 10.594]]}}, "notes_on_the_results": {"why_null": "Values of r2scan_gap_ev and hse06_gap_ev that aren't known to be sound are left out."}, "run_times": ["the first learned potential's quench at 0.5 K/ps in LAMMPS, 4 melts to a run, 4 runs (399 to 401 atoms): 6,089 to 9,739 s each on 4 vCPUs (AMD EPYC).", "the second learned potential's quench at 0.5 K/ps in LAMMPS, 16 melts to a run: 6,458 s on 16 vCPUs (AMD EPYC).", "the second learned potential's quench of small cells in LAMMPS, 6 cells to a run: 127 s on 8 vCPUs (AMD EPYC).", "r²SCAN-D3 relaxation of the atoms in the DFT code, 6 cells to a run: 786 s on 16 vCPUs (Intel Xeon).", "HSE06 single point, 6 cells to a run: 286 s on 16 vCPUs (Intel Xeon).", "r²SCAN-D3 single point, 6 cells to a run: 84 s on 16 vCPUs (Intel Xeon)."]}